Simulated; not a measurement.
{"material": "I4₁/amd YSi₂(001) on P31c Ge₃N₄(10-10)", "family": "metals on semiconductors and insulators", "design": {"substrate": "Ge3N4", "film": "YSi2", "fit": 1}, "method": "One abrupt interface between two stoichiometric slabs in vacuum, at 0 K, with the film strained to the substrate. Indices are on the axes of each space group's standard setting. Each crystal was relaxed beforehand in r²SCAN+rVV10 in VASP. The learned potential PET-MAD ranked its faces and endings, and with D3 chose the arrangement, and but for magnetic metals and some other magnets set the film's thinning and inner displacements and each slab's far face, which DFT holds as they are. r²SCAN+rVV10 in our DFT code (PAW, 480 eV, dipole correction) relaxed up to 6 Å on each side of the interface, and the same atoms of each slab alone, for up to three pairs of endings. The values are those of the pair with the highest work of separation less the cost of its two cuts, which is the potential's less what the bare slabs gain in DFT. Band edges are those of the unstrained bulk crystals in HSE06, plus any spin–orbit shift from r²SCAN in VASP, lined up by the atoms' potentials in each slab's middle, and followed to the interface along any field there.", "check_against_measurements": {"summary": "The barriers were compared with published measurements on 249 pairs, whatever face was measured and with a pair's two barriers related by its measured gap, and were 0.45 eV off for electrons and 0.53 for holes (root mean square), with the largest misses on wide gaps. Their differences between two substrates under one metal beat predicting none, though for electrons only narrowly without the gaps of over 5 eV, but those between two metals on one substrate didn't: they were 0.44 eV off against 0.38, though 70% of those measured at 0.2 eV or more had the right sign. The works were compared with those of 62 pairs, mostly from liquid drops on ceramics or glass and then raised by 28% (the median by which the solid metals' calculated surface energies exceed their liquids' measured surface tensions), and were 0.76 J/m² too high on average, most of all on nitrides, SiC and diamond, and their differences were worse than predicting none (1.04 against 0.54 J/m²). The dipole is unchecked. Where two metals' barriers were calculated to differ by 0.65 eV or more, the measured difference was typically a third of that, so a ranking of metals is the calculation's, and may not hold in real contacts. The 25 electron barriers that were calculated at 0.6 eV or less, with 1.5 eV or more for holes, were 0.5 eV too low on average. About a fifth of the library was added after this comparison: most of its magnets, ordered alloys and semimetals, every crystal of over 24 atoms, and those with Pr, Nd or a noble gas. Eleven electron barriers with those metals, seven of them Cr's, were then 0.77 eV off, or 0.43 without Cr on BN, which was 2.2 eV too low. Three more were stopped unfinished.", "properties": {"electron barrier": {"bar": "missed, with an error in a change of substrate of 0.63 eV, against a bar of 0.40 and 1.31 for predicting no change", "least_change_taken_as_resolved": "0.65 eV"}, "hole barrier": {"bar": "missed, with an error in a change of substrate of 0.80 eV, against a bar of 0.40 and 1.71 for predicting no change", "least_change_taken_as_resolved": "0.8 eV"}}, "failed": {"a barrier's change between two metals on one substrate": "an error of 0.44 eV, against a bar of 0.40 and 0.38 for predicting no change", "work of separation": "an error in a change of 1.04 J/m², against a bar of 0.45 and 0.54 for predicting no change"}}, "known_limit": "Against measurements of liquid metals on crystals with a gap, this method's works of separation did worse than predicting no change. They are those of ideal, clean faces, and can be many times the measured ones, above all on diamond, SiC and nitrides.", "warnings": ["Only those faces of Ge₃N₄ that have small cells were tried, so it may have one of lower energy.", "Nothing tests how far the two crystals would react in time, or whether this interface could be grown. Other faces, endings or oxygen contents can give very different values."], "caution": "Some of these results are doubtful; see the notes after them.", "substrate": {"formula": "Ge3N4", "space_group": "P31c", "lattice_lengths_A": [8.207, 8.207, 5.936], "face": "(10-10)", "cells_in_the_ending": 1, "outer_planes_before_relaxing": "Ge, GeN at 0.7 Å, N₄ at 1.3 Å, Ge at 1.8 Å (the cut goes through a plane of Ge₂, and leaves it partly filled, with Ge)", "on_the_relaxed_bare_face": "each element's outermost atom lies at a depth of 0.0 Å for Ge and 0.1 Å for N", "hse06_gap_eV": 3.82, "r2scan_rvv10_gap_without_spin_orbit_coupling_eV": 2.77, "spin_orbit_coupling_included": true, "bare_ionisation_energy_eV": 6.6, "bare_electron_affinity_eV": 2.78}, "film": {"formula": "YSi2", "space_group": "I4_1/amd", "lattice_lengths_A": [3.953, 3.953, 14.593], "face": "(001)", "cells_in_the_ending": 1, "outer_planes_before_relaxing": "Si, Y at 1.2 Å, Si at 2.4 Å", "on_the_relaxed_bare_face": "each element's outermost atom lies at a depth of 0.0 Å for Si and 2.5 Å for Y", "note": "The lattice lengths are the unstrained crystal's, and the bare levels the strained film's.", "bare_work_function_eV": 4.74}, "fit": "6 cells of YSi₂(001) on 2 of Ge₃N₄(10-10), with [010] along [1-210], in 97.4 Å² and 240 atoms; the film is strained by +3.8% and +0.1% in the plane and −2.9% along its normal", "values": {"electron_barrier_eV": 1.4, "hole_barrier_eV": 2.42, "work_of_separation_J_per_m2": 2.48, "shortest_distance_across_A": 1.69, "interface_dipole_eV": 0.55}, "standard_errors": {"electron_barrier_eV": 0.05, "hole_barrier_eV": 0.05, "interface_dipole_eV": 0.05}, "definitions": {"electron_barrier_eV": "The substrate's conduction edge less the Fermi level.", "hole_barrier_eV": "The Fermi level less the substrate's valence edge.", "work_of_separation_J_per_m2": "The energy to part the interface into two relaxed slabs, with the film still strained.", "shortest_distance_across_A": "The shortest distance between an atom of the substrate and one of the film.", "interface_dipole_eV": "How far joining raises the film's levels against the substrate's, from where a common vacuum level puts them.", "standard_errors": "Rough allowances for tied endings, a field in a slab, charge in r²SCAN's bands or a semimetal's gap on the k-mesh. They aren't statistical, and leave out the method's own error."}, "search": ["the learned potential PET-MAD, with D3's dispersion, relaxed 32 placings, and has a work of separation of 2.54 J/m² for this one", "Ge₃N₄ ends, before relaxing and in one cell of its face, in Ge, GeN at 0.7 Å, N₄ at 1.3 Å, Ge at 1.8 Å (the cut goes through a plane of Ge₂, and leaves it partly filled, with Ge)", "YSi₂ ends, before relaxing and in one cell of its face, in Si, Y at 1.2 Å, Si at 2.4 Å"], "other_endings": [], "bonding": "shortest distance across 1.69 Å (Si–N, the film's atom first); contacts within 1.17 times their covalent radii and 0.7 Å of both atoms' shortest: Si–N 6.2 per nm² at 1.69–1.95 Å, Si–Ge 3.1 per nm² at 2.53–2.65 Å, Y–Ge 5.1 per nm² at 2.93–3.22 Å", "structure": {"cell_A": [[0.0, 8.207, 0.0], [-11.871, 0.0, 0.0], [0.0, 0.0, 48.0]], "symbols": "Ge Ge N N N N N Ge Ge Ge Ge N N N N N N Ge Ge Ge Ge N N N N N Ge Ge Ge Ge N N N N N Ge Ge Ge Ge N N N N N N Ge Ge Ge Ge N N N N N Ge Ge Ge Ge N N N N N Ge Ge Ge Ge N N N N N N Ge Ge Ge Ge N N N N N Ge Ge Ge Ge N N N N N Ge Ge Ge Ge N N N N N N Ge Ge Ge Ge N N N N N Ge Ge Ge Ge N N N N N Ge Ge Ge Ge N N N N N N Ge Ge Ge Ge N N N N N Ge Ge Ge Ge N N N N N Ge Ge Ge Ge N N N N N N Ge Ge Ge Ge N N N N N Ge Ge Si Y Si Si Y Si Si Y Si Si Y Si Si Y Si Si Y Si Si Y Si Si Y Si Si Y Si Si Y Si Si Y Si Si Y Si Si Y Si Si Y Si Si Y Si Si Y Si Si Y Si Si Y Si Si Y Si Si Y Si Si Y Si Si Y Si Si Y Si Si Y Si", "substrate_atoms": 168, "positions_from_the_learned_potential_A": [[-0.08, 0.8, 6.67], [-3.19, 2.47, 7.36], [-4.22, 1.06, 6.82], [-1.42, 1.73, 7.3], [-3.68, 4.08, 7.02], [-5.83, 7.28, 7.25], [-2.79, 6.63, 7.64], [-4.12, 7.74, 7.91], [-1.19, 6.83, 8.47], [-1.25, 1.7, 9.21], [-3.12, 4.95, 8.49], [-1.34, 5.16, 9.2], [-2.87, 2.53, 9.31], [-4.24, 0.0, 9.69], [-1.21, 8.18, 9.72], [-5.73, 2.6, 9.72], [-4.37, 5.28, 9.86], [-0.03, 4.37, 10.2], [-4.21, 1.73, 10.27], [-4.18, 6.82, 10.85], [-1.2, 7.85, 11.49], [-5.68, 6.89, 11.91], [-2.71, 6.92, 11.93], [-0.37, 4.1, 12.02], [-4.32, 1.78, 12.1], [-1.35, 1.23, 12.41], [-0.0, 2.44, 12.7], [-0.0, 5.53, 13.13], [-2.97, 1.42, 13.29], [-2.97, 6.54, 13.71], [-4.32, 5.33, 14.0], [-1.35, 5.88, 14.32], [-3.34, 8.21, 14.39], [-5.68, 2.81, 14.49], [-2.71, 2.78, 14.51], [-4.17, 3.77, 14.96], [-1.21, 2.71, 15.57], [-1.21, 5.83, 16.15], [-2.97, 0.25, 16.18], [-1.35, 1.1, 16.44], [-2.71, 6.72, 16.75], [-4.17, 4.1, 16.76], [-1.2, 4.1, 16.76], [-5.68, 6.72, 16.78], [-4.32, 1.1, 17.08], [-0.0, 0.25, 17.35], [-4.17, 5.83, 17.37], [-4.17, 2.71, 17.95], [-1.21, 3.77, 18.56], [-5.68, 2.78, 19.02], [-2.71, 2.81, 19.03], [-0.37, 0.0, 19.13], [-4.32, 5.88, 19.2], [-1.35, 5.33, 19.52], [-0.0, 6.54, 19.81], [-0.0, 1.42, 20.24], [-2.97, 5.53, 20.4], [-2.97, 2.44, 20.82], [-4.32, 1.23, 21.11], [-1.35, 1.78, 21.43], [-3.34, 4.1, 21.5], [-5.68, 6.92, 21.6], [-2.71, 6.89, 21.62], [-4.17, 7.86, 22.06], [-1.21, 6.82, 22.66], [-1.22, 1.75, 23.25], [-2.95, 4.36, 23.28], [-1.36, 5.25, 23.63], [-2.72, 2.62, 23.85], [-4.17, 8.18, 23.86], [-1.15, 0.01, 23.84], [-5.66, 2.66, 23.79], [-4.25, 5.22, 24.26], [-11.87, 4.34, 24.45], [-4.2, 1.72, 24.4], [-4.12, 6.85, 25.14], [-1.19, 7.98, 25.64], [-5.67, 6.81, 26.17], [-2.76, 7.27, 26.34], [-0.29, 4.22, 26.3], [-4.42, 1.62, 26.21], [-1.41, 1.36, 26.47], [-0.06, 2.45, 27.14], [-3.08, 0.82, 27.27], [-6.01, 0.8, 6.67], [-9.12, 2.47, 7.36], [-10.16, 1.06, 6.82], [-7.36, 1.73, 7.3], [-9.62, 4.08, 7.02], [-11.76, 7.28, 7.25], [-8.73, 6.63, 7.64], [-10.06, 7.74, 7.91], [-7.12, 6.83, 8.47], [-7.19, 1.7, 9.21], [-9.06, 4.95, 8.49], [-7.27, 5.16, 9.2], [-8.8, 2.53, 9.31], [-10.17, 0.0, 9.69], [-7.15, 8.18, 9.72], [-11.66, 2.6, 9.72], [-10.31, 5.28, 9.86], [-5.96, 4.37, 10.2], [-10.14, 1.73, 10.27], [-10.12, 6.82, 10.85], [-7.14, 7.85, 11.49], [-11.61, 6.89, 11.91], [-8.64, 6.92, 11.93], [-6.31, 4.1, 12.02], [-10.26, 1.78, 12.1], [-7.29, 1.23, 12.41], [-5.94, 2.44, 12.7], [-5.94, 5.53, 13.13], [-8.9, 1.42, 13.29], [-8.9, 6.54, 13.71], [-10.26, 5.33, 14.0], [-7.29, 5.88, 14.32], [-9.28, 8.21, 14.39], [-11.61, 2.81, 14.49], [-8.64, 2.78, 14.51], [-10.11, 3.77, 14.96], [-7.14, 2.71, 15.57], [-7.14, 5.83, 16.15], [-8.9, 0.25, 16.18], [-7.29, 1.1, 16.44], [-8.64, 6.72, 16.75], [-10.1, 4.1, 16.76], [-7.14, 4.1, 16.76], [-11.61, 6.72, 16.78], [-10.26, 1.1, 17.08], [-5.94, 0.25, 17.35], [-10.11, 5.83, 17.37], [-10.11, 2.71, 17.95], [-7.14, 3.77, 18.56], [-11.61, 2.78, 19.02], [-8.64, 2.81, 19.03], [-6.31, 0.0, 19.13], [-10.26, 5.88, 19.2], [-7.29, 5.33, 19.52], [-5.94, 6.54, 19.81], [-5.94, 1.42, 20.24], [-8.9, 5.53, 20.4], [-8.9, 2.44, 20.82], [-10.26, 1.23, 21.11], [-7.29, 1.78, 21.43], [-9.28, 4.1, 21.5], [-11.61, 6.92, 21.6], [-8.64, 6.89, 21.62], [-10.11, 7.87, 22.04], [-7.14, 6.85, 22.68], [-7.14, 1.76, 23.25], [-8.88, 4.37, 23.27], [-7.27, 5.23, 23.54], [-8.63, 2.64, 23.86], [-10.1, 0.02, 23.85], [-7.13, 0.04, 23.9], [-11.62, 2.67, 23.77], [-10.26, 5.22, 24.19], [-5.89, 4.37, 24.39], [-10.14, 1.78, 24.39], [-10.05, 6.82, 25.0], [-7.1, 7.88, 25.7], [-11.49, 7.04, 26.32], [-8.55, 6.77, 26.06], [-6.3, 4.1, 26.18], [-10.35, 1.91, 26.18], [-7.32, 1.19, 26.8], [-5.89, 2.45, 26.96], [-9.08, 1.55, 27.45], [-8.94, 1.79, 41.33], [-6.96, 7.95, 40.23], [-8.93, 1.8, 39.05], [-6.95, 1.8, 37.82], [-8.93, 7.95, 36.67], [-6.95, 1.8, 35.52], [-6.95, 7.95, 34.38], [-8.94, 1.76, 33.24], [-6.93, 7.97, 32.06], [-8.92, 7.96, 30.74], [-6.96, 1.86, 29.87], [-4.86, 3.93, 28.74], [-4.98, 1.79, 41.33], [-3.0, 7.95, 40.23], [-4.98, 1.8, 39.05], [-3.0, 1.8, 37.82], [-4.97, 7.95, 36.67], [-2.99, 1.8, 35.52], [-3.0, 7.95, 34.38], [-4.96, 1.77, 33.24], [-3.03, 7.92, 32.05], [-4.99, 7.94, 30.66], [-3.01, 1.82, 30.0], [-0.13, 5.55, 27.32], [-1.03, 1.79, 41.33], [-10.91, 7.95, 40.23], [-1.02, 1.8, 39.05], [-10.91, 1.8, 37.82], [-1.02, 7.95, 36.67], [-10.91, 1.8, 35.52], [-10.91, 7.95, 34.38], [-1.03, 1.75, 33.23], [-10.91, 7.96, 32.07], [-1.06, 7.94, 30.75], [-10.92, 1.78, 29.88], [-9.0, 3.91, 28.58], [-8.94, 5.9, 41.33], [-6.96, 3.85, 40.23], [-8.93, 5.9, 39.05], [-6.95, 5.9, 37.82], [-8.93, 3.85, 36.67], [-6.95, 5.9, 35.52], [-6.95, 3.85, 34.38], [-8.94, 5.92, 33.21], [-7.0, 3.82, 32.11], [-8.99, 3.81, 30.89], [-6.97, 5.82, 29.96], [-6.16, 5.49, 27.2], [-4.98, 5.9, 41.33], [-3.0, 3.85, 40.23], [-4.98, 5.9, 39.05], [-3.0, 5.9, 37.82], [-4.97, 3.85, 36.67], [-2.99, 5.9, 35.52], [-3.0, 3.85, 34.38], [-4.97, 5.93, 33.23], [-2.89, 3.92, 32.1], [-4.95, 3.86, 31.02], [-2.92, 5.92, 29.73], [-10.61, 7.74, 27.95], [-1.03, 5.9, 41.33], [-10.91, 3.85, 40.23], [-1.02, 5.9, 39.05], [-10.91, 5.9, 37.82], [-1.02, 3.85, 36.67], [-10.91, 5.9, 35.52], [-10.91, 3.85, 34.38], [-1.01, 5.95, 33.24], [-11.01, 3.82, 32.1], [-1.03, 3.85, 30.68], [-10.9, 5.87, 29.97], [-8.69, 6.24, 27.73]], "relaxed_positions_A": [[-0.08, 0.8, 6.67], [-3.19, 2.47, 7.36], [-4.22, 1.06, 6.82], [-1.42, 1.73, 7.3], [-3.68, 4.08, 7.02], [-5.83, 7.28, 7.25], [-2.79, 6.63, 7.64], [-4.12, 7.74, 7.91], [-1.19, 6.83, 8.47], [-1.25, 1.7, 9.21], [-3.12, 4.95, 8.49], [-1.34, 5.16, 9.2], [-2.87, 2.53, 9.31], [-4.24, 0.0, 9.69], [-1.21, 8.18, 9.72], [-5.73, 2.6, 9.72], [-4.37, 5.28, 9.86], [-0.03, 4.37, 10.2], [-4.21, 1.73, 10.27], [-4.18, 6.82, 10.85], [-1.2, 7.85, 11.49], [-5.68, 6.89, 11.91], [-2.71, 6.92, 11.93], [-0.37, 4.1, 12.02], [-4.32, 1.78, 12.1], [-1.35, 1.23, 12.41], [-0.0, 2.44, 12.7], [-0.0, 5.53, 13.13], [-2.97, 1.42, 13.29], [-2.97, 6.54, 13.71], [-4.32, 5.33, 14.0], [-1.35, 5.88, 14.32], [-3.34, 8.21, 14.39], [-5.68, 2.81, 14.49], [-2.71, 2.78, 14.51], [-4.17, 3.77, 14.96], [-1.21, 2.71, 15.57], [-1.21, 5.83, 16.15], [-2.97, 0.25, 16.18], [-1.35, 1.1, 16.44], [-2.71, 6.72, 16.75], [-4.17, 4.1, 16.76], [-1.2, 4.1, 16.76], [-5.68, 6.72, 16.78], [-4.32, 1.1, 17.08], [-0.0, 0.25, 17.35], [-4.17, 5.83, 17.37], [-4.17, 2.71, 17.95], [-1.21, 3.77, 18.56], [-5.68, 2.78, 19.02], [-2.71, 2.81, 19.03], [-0.37, 0.0, 19.13], [-4.32, 5.88, 19.2], [-1.35, 5.33, 19.52], [-0.0, 6.54, 19.81], [-0.0, 1.42, 20.24], [-2.97, 5.53, 20.4], [-2.97, 2.44, 20.82], [-4.32, 1.23, 21.11], [-1.35, 1.78, 21.43], [-3.34, 4.1, 21.5], [-5.68, 6.92, 21.6], [-2.71, 6.89, 21.62], [-4.17, 7.86, 22.07], [-1.2, 6.82, 22.67], [-1.22, 1.75, 23.25], [-2.96, 4.36, 23.29], [-1.36, 5.25, 23.63], [-2.72, 2.62, 23.84], [-4.16, 8.18, 23.87], [-1.14, 0.01, 23.83], [-5.65, 2.66, 23.77], [-4.26, 5.23, 24.26], [-11.87, 4.35, 24.46], [-4.21, 1.72, 24.41], [-4.12, 6.85, 25.17], [-1.2, 8.0, 25.64], [-5.68, 6.8, 26.18], [-2.77, 7.29, 26.36], [-0.28, 4.23, 26.29], [-4.44, 1.63, 26.21], [-1.43, 1.39, 26.43], [-0.08, 2.46, 27.17], [-3.08, 0.88, 27.3], [-6.01, 0.8, 6.67], [-9.12, 2.47, 7.36], [-10.16, 1.06, 6.82], [-7.36, 1.73, 7.3], [-9.62, 4.08, 7.02], [-11.76, 7.28, 7.25], [-8.73, 6.63, 7.64], [-10.06, 7.74, 7.91], [-7.12, 6.83, 8.47], [-7.19, 1.7, 9.21], [-9.06, 4.95, 8.49], [-7.27, 5.16, 9.2], [-8.8, 2.53, 9.31], [-10.17, 0.0, 9.69], [-7.15, 8.18, 9.72], [-11.66, 2.6, 9.72], [-10.31, 5.28, 9.86], [-5.96, 4.37, 10.2], [-10.14, 1.73, 10.27], [-10.12, 6.82, 10.85], [-7.14, 7.85, 11.49], [-11.61, 6.89, 11.91], [-8.64, 6.92, 11.93], [-6.31, 4.1, 12.02], [-10.26, 1.78, 12.1], [-7.29, 1.23, 12.41], [-5.94, 2.44, 12.7], [-5.94, 5.53, 13.13], [-8.9, 1.42, 13.29], [-8.9, 6.54, 13.71], [-10.26, 5.33, 14.0], [-7.29, 5.88, 14.32], [-9.28, 8.21, 14.39], [-11.61, 2.81, 14.49], [-8.64, 2.78, 14.51], [-10.11, 3.77, 14.96], [-7.14, 2.71, 15.57], [-7.14, 5.83, 16.15], [-8.9, 0.25, 16.18], [-7.29, 1.1, 16.44], [-8.64, 6.72, 16.75], [-10.1, 4.1, 16.76], [-7.14, 4.1, 16.76], [-11.61, 6.72, 16.78], [-10.26, 1.1, 17.08], [-5.94, 0.25, 17.35], [-10.11, 5.83, 17.37], [-10.11, 2.71, 17.95], [-7.14, 3.77, 18.56], [-11.61, 2.78, 19.02], [-8.64, 2.81, 19.03], [-6.31, 0.0, 19.13], [-10.26, 5.88, 19.2], [-7.29, 5.33, 19.52], [-5.94, 6.54, 19.81], [-5.94, 1.42, 20.24], [-8.9, 5.53, 20.4], [-8.9, 2.44, 20.82], [-10.26, 1.23, 21.11], [-7.29, 1.78, 21.43], [-9.28, 4.1, 21.5], [-11.61, 6.92, 21.6], [-8.64, 6.89, 21.62], [-10.11, 7.87, 22.06], [-7.14, 6.85, 22.68], [-7.14, 1.75, 23.26], [-8.89, 4.37, 23.28], [-7.28, 5.23, 23.54], [-8.64, 2.64, 23.86], [-10.08, 0.02, 23.86], [-7.11, 0.03, 23.91], [-11.61, 2.68, 23.78], [-10.26, 5.23, 24.19], [-5.9, 4.37, 24.39], [-10.15, 1.77, 24.43], [-10.05, 6.83, 25.03], [-7.1, 7.89, 25.72], [-11.51, 7.05, 26.31], [-8.56, 6.79, 26.11], [-6.3, 4.1, 26.16], [-10.36, 1.85, 26.21], [-7.33, 1.22, 26.76], [-5.9, 2.46, 26.96], [-9.06, 1.55, 27.5], [-8.95, 1.79, 41.33], [-6.97, 7.95, 40.24], [-8.94, 1.8, 39.06], [-6.96, 1.8, 37.82], [-8.94, 7.95, 36.67], [-6.96, 1.8, 35.52], [-6.96, 7.95, 34.39], [-8.94, 1.76, 33.24], [-6.93, 7.95, 32.05], [-8.91, 7.95, 30.75], [-6.95, 1.89, 29.91], [-4.73, 3.88, 28.69], [-4.99, 1.79, 41.33], [-3.01, 7.95, 40.24], [-4.99, 1.8, 39.06], [-3.01, 1.8, 37.82], [-4.98, 7.95, 36.67], [-3.0, 1.8, 35.52], [-3.01, 7.95, 34.39], [-4.97, 1.77, 33.24], [-3.03, 7.91, 32.07], [-4.96, 7.94, 30.63], [-2.99, 1.82, 30.07], [-0.16, 5.56, 27.33], [-1.03, 1.79, 41.33], [-10.92, 7.95, 40.24], [-1.03, 1.8, 39.06], [-10.92, 1.8, 37.82], [-1.02, 7.95, 36.67], [-10.91, 1.8, 35.52], [-10.92, 7.95, 34.39], [-1.03, 1.76, 33.26], [-10.91, 7.95, 32.08], [-1.05, 7.95, 30.76], [-10.91, 1.78, 29.9], [-8.95, 3.96, 28.6], [-8.95, 5.89, 41.33], [-6.97, 3.84, 40.24], [-8.94, 5.9, 39.06], [-6.96, 5.9, 37.82], [-8.94, 3.85, 36.67], [-6.96, 5.9, 35.52], [-6.96, 3.85, 34.39], [-8.92, 5.91, 33.23], [-6.97, 3.8, 32.11], [-8.97, 3.82, 30.93], [-6.96, 5.8, 29.95], [-6.18, 5.47, 27.21], [-4.99, 5.89, 41.33], [-3.01, 3.84, 40.24], [-4.99, 5.9, 39.06], [-3.01, 5.9, 37.82], [-4.98, 3.85, 36.67], [-3.0, 5.9, 35.52], [-3.01, 3.85, 34.39], [-4.99, 5.91, 33.24], [-2.92, 3.9, 32.11], [-4.95, 3.88, 30.99], [-2.89, 5.9, 29.82], [-10.71, 7.78, 27.94], [-1.03, 5.89, 41.33], [-10.92, 3.84, 40.24], [-1.03, 5.9, 39.06], [-10.92, 5.9, 37.82], [-1.02, 3.85, 36.67], [-10.91, 5.9, 35.52], [-10.92, 3.85, 34.39], [-1.02, 5.93, 33.25], [-10.99, 3.82, 32.11], [-1.01, 3.83, 30.74], [-10.89, 5.85, 29.98], [-8.73, 6.38, 27.83]], "largest_force_eV_per_A": 0.041}, "notes_on_the_results": {"warnings": ["The slab of Ge₃N₄ carries a field, by which its levels are put 0.36 eV lower at the interface than in its middle. The values are less sure for that.", "Alone, the slab of Ge₃N₄ has states deep in its gap, as a face that isn't fully reconstructed does. Its bare levels, the dipole and the work may therefore be far from a real surface's, and so may the line-up where the crystals hardly bond.", "The joined cell has rearranged, moving an atom of Si in YSi₂ by 3.0 Å, and another search could end elsewhere.", "Alone, the slab of YSi₂ has rearranged, moving an atom of Si by 2.4 Å, much as in the joined cell. Its bare levels are that slab's, and the work is measured against it."]}, "run_times": ["structure search with the learned potential PET-MAD and D3 (240 atoms): 1,129 s on 16 vCPUs (AMD EPYC).", "r²SCAN+rVV10 potentials and edges of a bulk crystal in our DFT code (28 atoms): 26 s on 16 vCPUs (AMD EPYC).", "HSE06 band edges of a bulk crystal in our DFT code (28 atoms): 16 s on 60 vCPUs (AMD EPYC).", "r²SCAN+rVV10 relaxation of a slab in our DFT code, 3 runs (72 to 240 atoms): 63 to 853 s each on 16 vCPUs (AMD EPYC, Intel Xeon).", "r²SCAN+rVV10 single point of a slab in our DFT code (240 atoms): 408 s on 60 vCPUs (Intel Xeon).", "r²SCAN+rVV10 single point of a slab in our DFT code, 2 runs (72 to 168 atoms): 43 to 333 s each on 16 vCPUs (AMD EPYC, Intel Xeon)."]}